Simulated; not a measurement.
{"series": "Adsorption of the compounds MMe3 on Si₀.₅Ge₀.₅(100)-(2×1), with one Cl on each dimer atom", "what_changes": "the central atom M", "about": "These values are gathered from the members' own records, and the series may have further members that aren't given here. A pair of members is compared in the methods that have both. The methods disagree on it if two put it in opposite orders, each by more than any stated margin, and it's otherwise too close to tell if one is within that margin. Signs are counted likewise. A percentage is null where the mean size is within the margin. Agreement between methods doesn't show that they're right.", "quantities": [{"quantity": "adsorption energy, in eV", "methods_and_checks": ["Plane-wave PAW DFT, with one adsorbate in a periodic slab's cell. A learned potential proposed the poses, r²SCAN+rVV10 relaxed the best, and the other functionals took its lowest structure, which they relaxed again on metals and left as it was elsewhere, so another form may be lower in them. Each value is for the lowest structure found in which the adsorbate stays whole, counted from the clean slab and the free adsorbate, and is negative for binding. A member that reacted in every start, or in effect in its lowest structure, is missing. Reactions weren't searched for and no barrier was calculated, so a member with no remark on a lower product may be only metastable too. Members can also differ in their cell, as each one's coverage shows, and unlike surfaces in their slab's thickness and in how fully they're ended."], "members": [{"member": "AlMe3", "note": "0.8 per nm²; Al partly bonded to the surface's Cl at 2.77 Å; counted from the monomer, though its vapour can be largely dimers; the search also met a lower product of a reaction, at -1.64 eV in r²SCAN+rVV10; its class is unchecked against measurements", "r²SCAN+rVV10": -0.43, "rev-vdW-DF2": -0.37, "RPBE-D3": -0.32, "HSE06-D3": -0.47, "ωB97M-V": -0.45}, {"member": "GaMe3", "note": "0.8 per nm²; no bond to the surface; the search also met a lower product of a reaction, at -1.34 eV in r²SCAN+rVV10; its class is unchecked against measurements", "r²SCAN+rVV10": -0.39, "rev-vdW-DF2": -0.34, "RPBE-D3": -0.31, "HSE06-D3": -0.43, "ωB97M-V": -0.41}], "agreement": {"margin": 0.05, "all methods": {"on_each_member's_sign": {"agree": 2, "disagree": 0}, "on_each_pair's_order": {"agree": 0, "disagree": 0, "too_close_to_tell": 1}}, "rev-vdW-DF2 against r²SCAN+rVV10": {"on_each_member's_sign": {"agree": 2, "disagree": 0}, "on_each_pair's_order": {"agree": 0, "disagree": 0, "too_close_to_tell": 1}, "mean_difference": 0.055, "mean_absolute_difference_as_percent_of_the_mean_size": 13.4, "mean_absolute_difference_in_changes_between_members_as_percent_of_their_mean_size": null}, "RPBE-D3 against r²SCAN+rVV10": {"on_each_member's_sign": {"agree": 2, "disagree": 0}, "on_each_pair's_order": {"agree": 0, "disagree": 0, "too_close_to_tell": 1}, "mean_difference": 0.095, "mean_absolute_difference_as_percent_of_the_mean_size": 23.2, "mean_absolute_difference_in_changes_between_members_as_percent_of_their_mean_size": null}, "HSE06-D3 against r²SCAN+rVV10": {"on_each_member's_sign": {"agree": 2, "disagree": 0}, "on_each_pair's_order": {"agree": 0, "disagree": 0, "too_close_to_tell": 1}, "mean_difference": -0.04, "mean_absolute_difference_as_percent_of_the_mean_size": 9.8, "mean_absolute_difference_in_changes_between_members_as_percent_of_their_mean_size": null}, "ωB97M-V against r²SCAN+rVV10": {"on_each_member's_sign": {"agree": 2, "disagree": 0}, "on_each_pair's_order": {"agree": 0, "disagree": 0, "too_close_to_tell": 1}, "mean_difference": -0.02, "mean_absolute_difference_as_percent_of_the_mean_size": 4.9, "mean_absolute_difference_in_changes_between_members_as_percent_of_their_mean_size": null}}}]}